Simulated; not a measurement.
{"property": "binding of a point defect to a dislocation", "host": "Ta", "host_structure": "bcc", "dislocation": "1/2⟨111⟩ screw dislocation", "burgers_vector": "1/2⟨111⟩, 2.84 Å long", "line": "⟨111⟩", "defect": "Pd in place of Ta", "series": ["Substitutes for Ta, and its vacancy, at the 1/2⟨111⟩ screw dislocation in Ta, by defect", "Pd in place of Ta at the dislocations of Ta, by dislocation", "Substitutional Pd at the 1/2⟨111⟩ screw dislocation in bcc elements, by host"], "definition": "The defect's energy in the perfect crystal less that at its best place found at the core, each over the same cell without it, so that a positive value means attraction. The defect is defined by the atoms added and removed, and may take any shape.", "cell": "A periodic cell of 405 atoms, 8.5 Å long along the line, has two straight dislocations of opposite sign. Each lies 20 Å from the nearest other, and the cell was strained to cancel its mean normal stresses across the line, which leaves shear stresses of up to 0.2 GPa. One dislocation takes the defect.", "method": "Plane-wave PAW DFT in our DFT code, at 0 K, with no vibrations or spin–orbit coupling. Every run has a cutoff of 330 eV (the middle of its fade, and below the program's default for many elements), with our DFT code's larger frozen core for Ta, and Gaussian smearing of 0.25 eV. PBEsol relaxed the structures, at its own lattice. The values in r²SCAN and RPBE are single points on those, scaled to each one's own volume. Each supercell's energy follows our DFT code's search for lower electronic states, magnetic ones included. The reference is a perfect supercell of 216 atoms with the same length along the line. Forces are under 0.02 eV/Å, with the atoms over 11 Å across the line from the defect held, on a 1×1×2 k-mesh that is shifted by a quarter step. Half-shifted meshes of 2×2×7 and 3×3×7 in the two cells, run from the same moments with no new search, change PBEsol's binding by +0.01 eV, which is added to each method's value. They also decide between places within 0.08 eV.", "search": "At the core the learned potential PET-MAD made 29 relaxations, from unlike sites and from random leaps. DFT relaxed 5 structures: the lowest of those and some sites picked for their strain or bonding. The perfect crystal was searched likewise, with 1 in DFT.", "known_errors": "This kind of calculation narrowly missed its check against measurements. r²SCAN gave 9 of 13 bindings within a factor of 1.5 (median error 18%), while H in Al, N in Fe, O in Ta and Ag in Al were 36 to 70% too weak. Differences between like cases had 13 of 16 signs right, but a median error of 53%, where 50% was allowed. That covers only the hosts Al, Fe, Ni, Cu, Ag, Ta and W. In a test with embedded-atom potentials, this cell bound a vacancy 1% more strongly in W and 7% more strongly in Fe than a cell over twice as wide. In 5 DFT repeats, a line at least half as long again changed the binding by 0.015 eV (3%) on average. In 11 random cases, a search twice as wide and from another seed changed none by over 0.03 eV (3%). On nine bindings in Al, Cu, Mo and W, eight of them in smaller cells, r²SCAN in VASP differed by 0.012 eV (2%) on average, and by at most 0.035 eV (9%). On 27 in Al, Nb and Ta it differed by 0.029 eV (4%) on average, and most for Fe, whose moments differed too: by 0.12 eV (14%) in Ta, and by 0.23 eV in Nb, where our DFT code found no binding. In 58 tests of r²SCAN, PBEsol and RPBE on small cells, these settings gave forces within 0.5% of those at 600 eV with the default cores.", "doubts": ["Some of these results are doubtful; see the notes after them."], "binding_energy_eV": {"PBEsol": -0.07, "r²SCAN": -0.06, "RPBE": -0.04}, "agreement": "All find repulsion. They span 0.03 eV, or 53% of their mean size.", "by_place": {"about": "PBEsol's binding at each unlike place that it relaxed, on the relaxations' mesh, plus the finer meshes' change of the best place's binding. So the other rows can be 0.1 eV off.", "columns": ["x from the core's middle (Å)", "y", "the clean site's volume (% over the crystal's)", "nearest atoms", "binding (eV)"], "rows": [[-1.6, -5.6, -0.3, "14 Ta at 2.80–3.44 Å", -0.07], [-9.6, -10.2, 0.1, "14 Ta at 2.84–3.31 Å", -0.01, "between the dislocations"], [2.6, 1.5, 0.6, "12 Ta at 2.72–3.26 Å", -0.06], [-3.1, 1.5, 0.5, "12 Ta at 2.72–3.27 Å", -0.08], [-0.2, 1.5, 2.5, "12 Ta at 2.76–3.37 Å", -0.09]]}, "structures_in_PBEsol": {"about": "Of the main states. Atoms are given in Å from the guest, with z along the line, and at the core y normal to {110}. The crystal's nearest neighbours are 2.84 Å apart. A Löwdin charge depends on its basis, and suits only a comparison of the two places.", "clean_core": {"atoms_unlike_the_crystal's_by_common_neighbour_analysis_in_2.84_ang_of_line": {"other": 3}}, "at_the_core": {"ang_from_the_core's_middle": 5.8, "clean_site's_Voronoi_volume_percent_over_the_crystal's": -0.3, "nearest_atoms": "14 Ta at 2.80–3.44 Å", "ang_off_its_site": 0.03, "host_atoms_that_moved_over_0.3_bonds": 0, "Lowdin_charge_e": 0.39, "moment_added_to_the_cell_muB": 0.0, "atoms": ["Pd 0.00 0.00 0.00", "Ta 1.34 2.30 -0.84", "Ta 1.35 -2.30 -0.86", "Ta -1.34 -2.30 0.89", "Ta -1.33 2.35 0.76", "Ta 0.00 0.03 2.83", "Ta -0.01 0.03 -2.85", "Ta -2.67 0.04 -1.13", "Ta 2.69 0.02 1.15", "Ta -2.67 0.04 1.72", "Ta 2.68 0.03 -1.70", "Ta -1.34 -2.30 -1.97", "Ta 1.35 -2.30 1.99", "Ta 1.34 2.32 2.00", "Ta -1.34 2.38 -2.10"]}, "in_the_perfect_crystal": {"nearest_atoms": "14 Ta at 2.84–3.29 Å", "ang_off_its_site": 0.0, "host_atoms_that_moved_over_0.3_bonds": 0, "Lowdin_charge_e": 0.38, "moment_added_to_the_cell_muB": 0.0, "atoms": ["Pd 0.00 0.00 0.00", "Ta 0.00 0.00 2.84", "Ta -1.34 2.32 0.95", "Ta -2.68 0.00 -0.95", "Ta 1.34 -2.32 -0.95", "Ta 0.00 0.00 -2.85", "Ta 2.68 0.00 0.95", "Ta -1.34 -2.32 0.95", "Ta 1.35 2.32 -0.96", "Ta 1.34 2.32 1.90", "Ta -1.34 -2.32 -1.90", "Ta 1.34 -2.33 1.90", "Ta -2.69 0.00 1.90", "Ta -1.34 2.33 -1.90", "Ta 2.69 0.00 -1.91"]}}, "notes_on_the_results": {"doubts": ["The defect is hardly bound or is repelled, so the value is only that of the best place tried, 6 Å from the core's middle, and would tend to zero farther out."]}, "run_times": ["PBEsol relaxation of the host alone in the dipole's cell, with a search for lower electronic states, in our DFT code (405 atoms): 93 s on one H100.", "a search of a defect's sites and shapes, with the learned potential PET-MAD, 2 runs (216 to 405 atoms): 62 to 84 s each on 16 vCPUs (AMD EPYC, Intel Xeon).", "PBEsol relaxation of the defect in the dipole's cell, with a search for lower electronic states, in our DFT code, 5 runs (405 atoms): 83 to 91 s each on one H100.", "PBEsol single point of the host alone in the dipole's cell, on a finer mesh, in our DFT code (405 atoms): 29 s on one H200.", "PBEsol single point of the defect in the dipole's cell, on a finer mesh, in our DFT code, 3 runs (405 atoms): 30 s each on one H100.", "r²SCAN single point of the defect in the dipole's cell, with a search for lower electronic states, in our DFT code (405 atoms): 130 s on one H100.", "r²SCAN single point of the host alone in the dipole's cell, with a search for lower electronic states, in our DFT code (405 atoms): 117 s on one H200.", "RPBE single point of the defect in the dipole's cell, with a search for lower electronic states, in our DFT code (405 atoms): 72 s on one H100.", "RPBE single point of the host alone in the dipole's cell, with a search for lower electronic states, in our DFT code (405 atoms): 63 s on one H200.", "PBEsol relaxation of the host alone in the perfect supercell, with a search for lower electronic states, in our DFT code (216 atoms): 680 s on 16 vCPUs (AMD EPYC).", "PBEsol relaxation of the defect in the perfect supercell, with a search for lower electronic states, in our DFT code (216 atoms): 29 s on one H100.", "PBEsol single point of the host alone in the perfect supercell, on a finer mesh, in our DFT code (216 atoms): 20 s on one H200.", "PBEsol single point of the defect in the perfect supercell, on a finer mesh, in our DFT code (216 atoms): 21 s on one H100.", "r²SCAN single point of the defect in the perfect supercell, with a search for lower electronic states, in our DFT code (216 atoms): 42 s on one H100.", "r²SCAN single point of the host alone in the perfect supercell, with a search for lower electronic states, in our DFT code (216 atoms): 1,587 s on 16 vCPUs (AMD EPYC).", "RPBE single point of the defect in the perfect supercell, with a search for lower electronic states, in our DFT code (216 atoms): 26 s on one H100.", "RPBE single point of the host alone in the perfect supercell, with a search for lower electronic states, in our DFT code (216 atoms): 688 s on 16 vCPUs (AMD EPYC)."]}